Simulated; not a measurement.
{"formula": "SrZnGa3", "space_group": "I4mm", "property": "plasma frequency and Fermi velocity", "method": {"name": "r²SCAN", "program": "The DFT code and BoltzTraP2 26.3.1", "known_error": "In our tests on 28 metals, its plasma frequencies missed the measured ones by 13% in the median and were mostly too high, most of all in the magnets Fe and FeSn, at 1.7 and 2.6 times the measured."}, "notes": ["BoltzTraP2 interpolated the bands from 444 irreducible k-points. The sums over the Fermi surface are at 300 K, without spin–orbit coupling. The plasma frequency is Drude's, unscreened. All electrons are taken to have one mean free path λ, which isn't calculated. Correlations that make electrons heavier are left out."], "values": {"plasma_frequency_eV": 5.74, "rms_fermi_velocity_1e5_m_per_s": 9.28, "resistivity_times_mean_free_path_1e-16_ohm_m2": 14.7, "lowest_plasma_frequency_eV": 4.13, "highest_plasma_frequency_eV": 6.4, "resistivity_times_mean_free_path_along_best_axis_1e-16_ohm_m2": 12.5, "resistivity_times_mean_free_path_along_worst_axis_1e-16_ohm_m2": 22.5}, "structure": {"cell": {"a": 4.304, "c": 11.014}, "sites": [["Sr", "2a", 0, 0, 0], ["Zn", "2a", 0, 0, 0.3853], ["Ga", "2a", 0, 0, 0.6142], ["Ga", "4b", 0, 0.5, 0.2534]], "relaxed_in": "r²SCAN", "starting_structure": "a guess, made by putting other elements into another crystal's structure, and relaxing or resizing it with learned potentials"}, "ground_state": {"method": "r²SCAN", "program": "dft", "energy_above_hull_meV_per_atom": 4, "magnetic_order": "none"}, "notes_on_the_results": {"notes": ["The plasma frequency is 6.40 eV in the ab plane and 4.13 along c, with a root mean square of 5.74. On their own k-mesh, these sums have 0.30 states per eV and atom at the Fermi level.", "The resistivity times λ is 12.5 × 10⁻¹⁶ Ω m² in the ab plane and 22.5 along c, with a harmonic mean of 14.7."]}, "run_times": {"this_property": ["r²SCAN single point with band energies, 4 runs (5 atoms, 512 k-points): from 15 s (bands at 89 k-points) to 31 s (bands at 320 k-points) on 4 vCPUs (AMD EPYC), summing to 91 s.", "r²SCAN single point with band energies (5 atoms, 512 k-points, bands at 444 k-points): 13 s on 16 vCPUs (Intel Xeon).", "BoltzTraP2, band interpolation and Boltzmann transport, 3 runs (5 atoms, 3 bands): from 8 s (89 irreducible k-points) to 10 s (444 irreducible k-points) on 4 vCPUs (AMD EPYC), summing to 26 s.", "Together these used 11 vCPU-minutes."]}}